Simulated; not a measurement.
{"material": "I-42m Cu₂CdSnTe₄(103) on Fm-3m CrN(100)", "family": "junctions of semiconductors and insulators", "design": {"substrate": "CrN", "film": "Cu2CdSnTe4", "fit": 1}, "method": "One abrupt interface between two stoichiometric slabs in vacuum, at 0 K, with the film strained to the substrate. Indices are on the axes of each space group's standard setting. Each crystal was relaxed beforehand in r²SCAN+rVV10 in VASP. The learned potential PET-MAD ranked its faces and endings, and with D3 chose the arrangement, and but for magnetic metals and some other magnets set the film's thinning and inner displacements and each slab's far face, which DFT holds as they are. r²SCAN+rVV10 in our DFT code (PAW, 480 eV, dipole correction) relaxed up to 6 Å on each side of the interface, and the same atoms of each slab alone, for up to three pairs of endings. The values are those of the pair with the highest work of separation less the cost of its two cuts, which is the potential's less what the bare slabs gain in DFT. Band edges are those of the unstrained bulk crystals in HSE06, plus any spin–orbit shift from r²SCAN in VASP, lined up by the atoms' potentials in each slab's middle, and followed to the interface along any field there.", "check_against_measurements": {"summary": "The valence offsets were compared with published measurements on 103 pairs, whatever face was measured, and the conduction offsets on 40, many of them derived from measured gaps. They were 0.91 and 0.93 eV off (root mean square). Half of the valence offsets were within 0.38 eV, but 19 missed by over 1 eV, and the worst by 3.9 eV. Sorted afterwards, those with a face that is said to be made neutral by a partly filled plane, or with a warning of a field, did no better than predicting no change, and those with a gap of over 6 eV were about 1.2 eV off. The work and the dipole are unchecked. About a fifth of the library was added after this comparison: most of its magnets, ordered alloys and semimetals, every crystal of over 24 atoms, and those with Pr, Nd or a noble gas.", "properties": {"valence offset": {"bar": "missed, with a mean error in a change of 0.92 eV, against a bar of 0.35 and 1.76 for predicting no change", "least_change_taken_as_resolved": "0.95 eV"}, "conduction offset": {"bar": "missed, with a mean error in a change of 0.70 eV, against a bar of 0.35 and 1.42 for predicting no change", "least_change_taken_as_resolved": "0.95 eV"}}}, "known_limit": "Our DFT code often warns that a k-mesh, which is shifted off Γ, lacks the crystal's symmetry. For 107 bulk crystals with that warning, the HSE06 gaps were within 0.1 eV of VASP's. Its effect on the slabs is untested.", "warnings": ["Spin–orbit coupling may close or invert Cu₂CdSnTe₄'s gap, which these edges don't allow for, so they may be out by a few tenths of an eV.", "Real CrN has another antiferromagnetic order than this one.", "HSE06 can miss a magnet's gap by over 1 eV. It makes those of iron(III)'s and chromium(III)'s oxides too wide, and those of manganese(II)'s compounds too narrow.", "Nothing tests how far the two crystals would react in time, or whether this interface could be grown. Other faces, endings or oxygen contents can give very different values."], "caution": "Some of these results are doubtful; see the notes after them.", "substrate": {"formula": "CrN", "space_group": "Fm-3m", "lattice_lengths_A": [4.15, 4.15, 4.15], "face": "(100)", "cells_in_the_ending": 1, "outer_planes_before_relaxing": "Cr₂N₂, Cr₂N₂ at 2.1 Å", "on_the_relaxed_bare_face": "each element's outermost atom lies at a depth of 0.0 Å for N and 0.1 Å for Cr", "space_group_note": "The group is that without the spins. The cell was relaxed in a magnetic order of lower symmetry.", "hse06_gap_eV": 1.62, "r2scan_rvv10_gap_without_spin_orbit_coupling_eV": 0.29, "spin_orbit_coupling_included": false, "bare_ionisation_energy_eV": 4.9, "bare_electron_affinity_eV": 3.28}, "film": {"formula": "Cu2CdSnTe4", "space_group": "I-42m", "lattice_lengths_A": [6.214, 6.214, 12.35], "face": "(103)", "cells_in_the_ending": 1, "outer_planes_before_relaxing": "Te, Sn at 0.6 Å, CuTe at 1.3 Å, Te at 1.7 Å", "on_the_relaxed_bare_face": "each element's outermost atom lies at a depth of 0.0 Å for Te, 1.3 Å for Sn, 2.1 Å for Cu and 2.3 Å for Cd", "note": "The lattice lengths are the unstrained crystal's, and the bare levels the strained film's.", "hse06_gap_eV": 0.51, "r2scan_rvv10_gap_without_spin_orbit_coupling_eV": 0.17, "spin_orbit_coupling_included": true, "bare_ionisation_energy_eV": 5.03, "bare_electron_affinity_eV": 4.52}, "fit": "1 cell of Cu₂CdSnTe₄(103) on 4 of CrN(100), with [010] along [011], in 68.8 Å² and 232 atoms; the film is strained by +3.1% and −3.9% in the plane and +1.1% along its normal", "values": {"valence_offset_eV": 0.7, "conduction_offset_eV": -0.4, "work_of_separation_J_per_m2": 0.74, "shortest_distance_across_A": 2.69, "interface_dipole_eV": 0.83, "alignment": "straddling (type I), with the lower conduction edge in Cu₂CdSnTe₄ and the higher valence edge in Cu₂CdSnTe₄"}, "standard_errors": {}, "definitions": {"valence_offset_eV": "The film's valence edge less the substrate's.", "conduction_offset_eV": "The film's conduction edge less the substrate's.", "work_of_separation_J_per_m2": "The energy to part the interface into two relaxed slabs, with the film still strained.", "shortest_distance_across_A": "The shortest distance between an atom of the substrate and one of the film.", "interface_dipole_eV": "How far joining raises the film's levels against the substrate's, from where a common vacuum level puts them."}, "search": ["the learned potential PET-MAD, with D3's dispersion, relaxed 32 placings of 2 pairs of endings, and has a work of separation of 0.41 J/m² for this one", "CrN ends, before relaxing and in one cell of its face, in Cr₂N₂, Cr₂N₂ at 2.1 Å", "Cu₂CdSnTe₄ ends, before relaxing and in one cell of its face, in Te, Sn at 0.6 Å, CuTe at 1.3 Å, Te at 1.7 Å", "the potential has no spin, and was given Al in place of Cr", "in the search, magnetic CrN kept its bulk's structure throughout"], "other_endings": ["in the same DFT with Cu₂CdSnTe₄ ending in CuTe, Cd at 0.9 Å, CuTe at 1.6 Å, Te at 2.0 Å, which ranks 0.08 J/m² behind: valence offset +0.51 eV, conduction offset −0.59 eV, dipole +0.53 eV and work of separation 0.66 J/m², with a bare ionisation energy of 4.92 eV for Cu₂CdSnTe₄ and Cu–N nearest across (its joined cell's furthest atom, of Cd, moved 0.87 Å; less sure, for charge in r²SCAN's own bands, states deep in a bare slab's gap and a rearranged bare slab)"], "bonding": "shortest distance across 2.69 Å (Te–Cr, the film's atom first); contacts within 1.17 times their covalent radii and 0.7 Å of both atoms' shortest: Te–Cr 2.9 per nm² at 2.69–2.97 Å, Sn–Cr 1.5 per nm² at 2.71 Å", "magnetism": ["bulk CrN is antiferromagnetic, with 2.8 µB on Cr, which came lowest from 3 collinear starts in VASP's r²SCAN before it was relaxed, by 23 meV for each magnetic atom; longer and non-collinear orders weren't tried, and the real crystal's may differ", "in our DFT code's spheres, which differ from VASP's, its magnetic atoms nearest the interface have 2.3 to 2.4 µB on Cr, against 2.3 µB on Cr at the bare face; inside the slab they have 2.3 to 2.4 µB on Cr", "CrN's cells are counted as magnetic ones, and its slab's moments needn't cancel", "with spins started as in the bulk, the joined cell has 0.2 µB, and its parts 0.0"], "moments_of_the_structures_atoms_bohr_magnetons": [2.42, -0.0, -2.42, 0.0, 2.35, 0.04, -2.35, -0.04, 2.36, -0.0, -2.37, 0.0, 2.36, -0.0, -2.36, 0.0, 2.37, 0.0, -2.36, -0.0, 2.36, 0.0, -2.36, -0.0, 2.36, 0.0, -2.36, 0.0, 2.35, 0.0, -2.35, -0.0, 2.36, 0.0, -2.33, -0.0, 2.3, 0.01, -2.3, 0.03, 2.38, 0.01, -2.3, -0.0, 2.42, -0.0, -2.42, 0.0, 2.35, 0.04, -2.35, -0.04, 2.36, -0.0, -2.37, 0.0, 2.36, -0.0, -2.36, 0.0, 2.37, 0.0, -2.36, -0.0, 2.36, 0.0, -2.36, -0.0, 2.36, 0.0, -2.36, 0.0, 2.35, -0.0, -2.34, -0.0, 2.36, 0.01, -2.35, -0.0, 2.26, -0.02, -2.3, 0.03, 2.28, 0.01, -2.26, 0.0, 2.42, -0.0, -2.42, 0.0, 2.35, 0.04, -2.35, -0.04, 2.36, -0.0, -2.37, 0.0, 2.36, -0.0, -2.36, 0.0, 2.36, 0.0, -2.36, -0.0, 2.36, 0.0, -2.36, -0.0, 2.36, 0.0, -2.36, -0.0, 2.32, 0.0, -2.33, -0.0, 2.33, 0.01, -2.35, -0.01, 2.24, -0.02, -2.21, -0.0, 2.35, 0.02, -2.29, -0.02, 2.42, -0.0, -2.42, 0.0, 2.35, 0.04, -2.35, -0.04, 2.36, -0.0, -2.37, 0.0, 2.36, -0.0, -2.36, 0.0, 2.37, 0.0, -2.36, -0.0, 2.36, 0.0, -2.36, -0.0, 2.36, 0.0, -2.36, -0.0, 2.34, 0.0, -2.34, -0.0, 2.34, 0.01, -2.35, -0.01, 2.26, -0.01, -2.26, 0.02, 2.32, 0.01, -2.28, -0.01, 0.0, 0.0, -0.0, -0.0, -0.0, -0.0, -0.0, -0.0, -0.0, 0.0, -0.0, -0.0, -0.0, -0.0, 0.0, -0.0, -0.0, -0.0, -0.0, -0.0, -0.0, -0.0, 0.0, -0.0, -0.0, -0.0, 0.0, -0.0, -0.0, -0.0, -0.0, -0.0, -0.0, -0.0, 0.0, -0.0, -0.0, -0.0, -0.0, -0.0, -0.0, 0.0, 0.0, -0.0, -0.0, -0.0, 0.0, -0.0, -0.01, 0.0, 0.0, 0.0, 0.0, -0.01, 0.02, -0.03], "structure": {"cell_A": [[-5.971, 0.0, 0.0], [-2.985, -11.531, 0.0], [0.0, 0.0, 60.48]], "symbols": "Cr N Cr N Cr N Cr N Cr N Cr N Cr N Cr N Cr N Cr N Cr N Cr N Cr N Cr N Cr N Cr N Cr N Cr N Cr N Cr N Cr N Cr N Cr N Cr N Cr N Cr N Cr N Cr N Cr N Cr N Cr N Cr N Cr N Cr N Cr N Cr N Cr N Cr N Cr N Cr N Cr N Cr N Cr N Cr N Cr N Cr N Cr N Cr N Cr N Cr N Cr N Cr N Cr N Cr N Cr N Cr N Cr N Cr N Cr N Cr N Cr N Cr N Cr N Cr N Cr N Cr N Cr N Cr N Cr N Cr N Cr N Cr N Cr N Cr N Cr N Cr N Cr N Cr N Cr N Cr N Cr N Cr N Cr N Cr N Cr N Cr N Cr N Cr N Cu Te Cd Te Cu Te Sn Te Cu Te Cd Te Cu Te Sn Te Cu Te Cd Te Cu Te Sn Te Cu Te Cd Te Cu Te Sn Te Cu Te Cd Te Cu Te Sn Te Cu Te Cd Te Cu Te Sn Te Cu Te Cd Te Cu Te Sn Te", "substrate_atoms": 176, "positions_from_the_learned_potential_A": [[-2.99, -3.93, 6.85], [-4.48, -2.49, 6.85], [-2.99, -1.04, 6.85], [-4.48, -5.37, 6.85], [-4.48, -2.38, 8.92], [-2.99, -0.94, 8.92], [-4.48, -5.26, 8.92], [-2.99, -3.82, 8.92], [-2.99, -0.84, 10.99], [-4.48, -5.16, 10.99], [-2.99, -3.72, 10.99], [-4.48, -2.28, 10.99], [-4.48, -5.05, 13.07], [-2.99, -3.61, 13.07], [-4.48, -2.17, 13.07], [-2.99, -0.73, 13.07], [-2.99, -3.51, 15.14], [-4.48, -2.07, 15.14], [-2.99, -0.63, 15.14], [-4.48, -4.95, 15.14], [-4.48, -1.96, 17.21], [-2.99, -0.52, 17.21], [-4.48, -4.85, 17.21], [-2.99, -3.4, 17.21], [-2.99, -0.42, 19.28], [-4.48, -4.74, 19.28], [-2.99, -3.3, 19.28], [-4.48, -1.86, 19.28], [-4.48, -4.64, 21.36], [-2.99, -3.2, 21.36], [-4.48, -1.75, 21.36], [-2.99, -0.31, 21.36], [-2.99, -3.09, 23.43], [-4.48, -1.65, 23.43], [-2.99, -0.21, 23.43], [-4.48, -4.53, 23.43], [-4.48, -1.55, 25.5], [-2.99, -0.1, 25.5], [-4.48, -4.43, 25.5], [-2.99, -2.99, 25.5], [-5.97, -5.77, 27.57], [-4.48, -4.32, 27.57], [-5.97, -2.88, 27.57], [-4.48, -1.44, 27.57], [-5.97, -3.93, 6.85], [-1.49, -2.49, 6.85], [-5.97, -1.04, 6.85], [-1.49, -5.37, 6.85], [-1.49, -2.38, 8.92], [-5.97, -0.94, 8.92], [-1.49, -5.26, 8.92], [-5.97, -3.82, 8.92], [-5.97, -0.84, 10.99], [-1.49, -5.16, 10.99], [-5.97, -3.72, 10.99], [-1.49, -2.28, 10.99], [-1.49, -5.05, 13.07], [-5.97, -3.61, 13.07], [-1.49, -2.17, 13.07], [-5.97, -0.73, 13.07], [-5.97, -3.51, 15.14], [-1.49, -2.07, 15.14], [-5.97, -0.63, 15.14], [-1.49, -4.95, 15.14], [-1.49, -1.96, 17.21], [-5.97, -0.52, 17.21], [-1.49, -4.85, 17.21], [-5.97, -3.4, 17.21], [-5.97, -0.42, 19.28], [-1.49, -4.74, 19.28], [-5.97, -3.3, 19.28], [-1.49, -1.86, 19.28], [-1.49, -4.64, 21.36], [-5.97, -3.2, 21.36], [-1.49, -1.75, 21.36], [-5.97, -0.31, 21.36], [-5.97, -3.09, 23.43], [-1.49, -1.65, 23.43], [-5.97, -0.21, 23.43], [-1.49, -4.53, 23.43], [-1.49, -1.55, 25.5], [-5.97, -0.1, 25.5], [-1.49, -4.43, 25.5], [-5.97, -2.99, 25.5], [-2.99, -5.77, 27.57], [-1.49, -4.32, 27.57], [-2.99, -2.88, 27.57], [-1.49, -1.44, 27.57], [-2.99, -9.69, 6.85], [-4.48, -8.25, 6.85], [-2.99, -6.81, 6.85], [-4.48, -11.13, 6.85], [-4.48, -8.15, 8.92], [-2.99, -6.7, 8.92], [-4.48, -11.03, 8.92], [-2.99, -9.59, 8.92], [-2.99, -6.6, 10.99], [-4.48, -10.92, 10.99], [-2.99, -9.48, 10.99], [-4.48, -8.04, 10.99], [-4.48, -10.82, 13.07], [-2.99, -9.38, 13.07], [-4.48, -7.94, 13.07], [-2.99, -6.5, 13.07], [-2.99, -9.27, 15.14], [-4.48, -7.83, 15.14], [-2.99, -6.39, 15.14], [-4.48, -10.72, 15.14], [-4.48, -7.73, 17.21], [-2.99, -6.29, 17.21], [-4.48, -10.61, 17.21], [-2.99, -9.17, 17.21], [-2.99, -6.18, 19.28], [-4.48, -10.51, 19.28], [-2.99, -9.07, 19.28], [-4.48, -7.62, 19.28], [-4.48, -10.4, 21.36], [-2.99, -8.96, 21.36], [-4.48, -7.52, 21.36], [-2.99, -6.08, 21.36], [-2.99, -8.86, 23.43], [-4.48, -7.42, 23.43], [-2.99, -5.97, 23.43], [-4.48, -10.3, 23.43], [-4.48, -7.31, 25.5], [-2.99, -5.87, 25.5], [-4.48, -10.19, 25.5], [-2.99, -8.75, 25.5], [-5.97, -11.53, 27.57], [-4.48, -10.09, 27.57], [-5.97, -8.65, 27.57], [-4.48, -7.21, 27.57], [-5.97, -9.69, 6.85], [-7.46, -8.25, 6.85], [-5.97, -6.81, 6.85], [-7.46, -11.13, 6.85], [-7.46, -8.15, 8.92], [-5.97, -6.7, 8.92], [-7.46, -11.03, 8.92], [-5.97, -9.59, 8.92], [-5.97, -6.6, 10.99], [-7.46, -10.92, 10.99], [-5.97, -9.48, 10.99], [-7.46, -8.04, 10.99], [-7.46, -10.82, 13.07], [-5.97, -9.38, 13.07], [-7.46, -7.94, 13.07], [-5.97, -6.5, 13.07], [-5.97, -9.27, 15.14], [-7.46, -7.83, 15.14], [-5.97, -6.39, 15.14], [-7.46, -10.72, 15.14], [-7.46, -7.73, 17.21], [-5.97, -6.29, 17.21], [-7.46, -10.61, 17.21], [-5.97, -9.17, 17.21], [-5.97, -6.18, 19.28], [-7.46, -10.51, 19.28], [-5.97, -9.07, 19.28], [-7.46, -7.62, 19.28], [-7.46, -10.4, 21.36], [-5.97, -8.96, 21.36], [-7.46, -7.52, 21.36], [-5.97, -6.08, 21.36], [-5.97, -8.86, 23.43], [-7.46, -7.42, 23.43], [-5.97, -5.97, 23.43], [-7.46, -10.3, 23.43], [-7.46, -7.31, 25.5], [-5.97, -5.87, 25.5], [-7.46, -10.19, 25.5], [-5.97, -8.75, 25.5], [0.0, 0.0, 27.57], [-7.46, -10.09, 27.57], [-2.99, -8.65, 27.57], [-7.46, -7.21, 27.57], [-4.06, -5.6, 52.77], [-5.67, -7.21, 53.63], [-4.67, -9.59, 52.4], [-3.06, -0.35, 52.99], [-1.48, -1.61, 51.61], [-2.29, -4.16, 51.9], [-7.13, -6.68, 51.33], [-2.49, -9.08, 50.7], [-6.77, -11.12, 50.66], [-5.43, -1.6, 50.14], [-4.04, -4.04, 49.65], [-5.52, -6.38, 49.02], [-4.02, -8.46, 48.73], [-5.5, -10.55, 48.48], [-1.06, -1.34, 47.88], [-2.52, -3.66, 47.26], [-7.02, -5.76, 47.01], [-2.53, -7.85, 46.73], [-7.03, -10.2, 46.14], [-5.53, -1.02, 45.54], [-4.04, -3.1, 45.26], [-5.5, -5.21, 45.01], [-4.05, -7.53, 44.41], [-5.51, -9.85, 43.79], [-1.05, -0.42, 43.54], [-2.53, -2.51, 43.26], [-7.03, -4.86, 42.67], [-2.54, -7.21, 42.07], [-7.02, -9.29, 41.79], [-8.49, -11.4, 41.54], [-4.05, -2.19, 40.94], [-5.51, -4.51, 40.32], [-4.03, -6.61, 40.07], [-5.52, -8.7, 39.79], [-4.05, -11.05, 39.2], [-2.54, -1.86, 38.6], [-1.05, -3.95, 38.32], [-2.52, -6.06, 38.07], [-7.03, -8.38, 37.47], [-8.49, -10.7, 36.85], [-4.03, -1.27, 36.6], [-5.52, -3.35, 36.32], [-4.05, -5.71, 35.73], [-5.53, -8.02, 35.15], [-4.1, -10.13, 34.91], [-2.52, -0.73, 34.64], [-1.02, -2.99, 33.92], [-2.51, -5.32, 33.38], [-6.99, -7.43, 33.1], [-2.6, -9.44, 32.99], [-4.17, -0.26, 32.34], [-5.58, -2.62, 31.57], [-4.48, -4.87, 31.86], [-5.67, -6.89, 31.01], [-3.77, -8.98, 30.42], [-5.3, -11.37, 30.37]], "relaxed_positions_A": [[-2.99, -3.93, 6.85], [-4.48, -2.49, 6.85], [-2.99, -1.04, 6.85], [-4.48, -5.37, 6.85], [-4.48, -2.38, 8.92], [-2.99, -0.94, 8.92], [-4.48, -5.26, 8.92], [-2.99, -3.82, 8.92], [-2.99, -0.84, 10.99], [-4.48, -5.16, 10.99], [-2.99, -3.72, 10.99], [-4.48, -2.28, 10.99], [-4.48, -5.05, 13.07], [-2.99, -3.61, 13.07], [-4.48, -2.17, 13.07], [-2.99, -0.73, 13.07], [-2.99, -3.51, 15.14], [-4.48, -2.07, 15.14], [-2.99, -0.63, 15.14], [-4.48, -4.95, 15.14], [-4.48, -1.96, 17.21], [-2.99, -0.52, 17.21], [-4.48, -4.85, 17.21], [-2.99, -3.4, 17.21], [-2.99, -0.42, 19.28], [-4.48, -4.74, 19.28], [-2.99, -3.3, 19.28], [-4.48, -1.86, 19.28], [-4.48, -4.64, 21.36], [-2.99, -3.2, 21.36], [-4.48, -1.75, 21.36], [-2.99, -0.31, 21.36], [-2.99, -3.1, 23.42], [-4.48, -1.66, 23.42], [-2.98, -0.22, 23.43], [-4.48, -4.54, 23.42], [-4.47, -1.53, 25.51], [-2.99, -0.11, 25.48], [-4.49, -4.43, 25.51], [-2.98, -3.0, 25.53], [-5.96, -5.82, 27.63], [-4.47, -4.34, 27.55], [-5.97, -2.89, 27.54], [-4.48, -1.45, 27.55], [-5.97, -3.93, 6.85], [-1.49, -2.49, 6.85], [-5.97, -1.04, 6.85], [-1.49, -5.37, 6.85], [-1.49, -2.38, 8.92], [-5.97, -0.94, 8.92], [-1.49, -5.26, 8.92], [-5.97, -3.82, 8.92], [-5.97, -0.84, 10.99], [-1.49, -5.16, 10.99], [-5.97, -3.72, 10.99], [-1.49, -2.28, 10.99], [-1.49, -5.05, 13.07], [-5.97, -3.61, 13.07], [-1.49, -2.17, 13.07], [-5.97, -0.73, 13.07], [-5.97, -3.51, 15.14], [-1.49, -2.07, 15.14], [-5.97, -0.63, 15.14], [-1.49, -4.95, 15.14], [-1.49, -1.96, 17.21], [-5.97, -0.52, 17.21], [-1.49, -4.85, 17.21], [-5.97, -3.4, 17.21], [-5.97, -0.42, 19.28], [-1.49, -4.74, 19.28], [-5.97, -3.3, 19.28], [-1.49, -1.86, 19.28], [-1.49, -4.64, 21.36], [-5.97, -3.2, 21.36], [-1.49, -1.75, 21.36], [-5.97, -0.31, 21.36], [-5.97, -3.1, 23.42], [-1.49, -1.66, 23.4], [-5.97, -0.22, 23.42], [-1.49, -4.54, 23.42], [-1.5, -1.53, 25.49], [-5.97, -0.12, 25.52], [-1.48, -4.43, 25.52], [-5.97, -3.0, 25.54], [-2.98, -5.77, 27.5], [-1.5, -4.34, 27.55], [-2.99, -2.89, 27.5], [-1.48, -1.47, 27.49], [-2.99, -9.69, 6.85], [-4.48, -8.25, 6.85], [-2.99, -6.81, 6.85], [-4.48, -11.13, 6.85], [-4.48, -8.15, 8.92], [-2.99, -6.7, 8.92], [-4.48, -11.03, 8.92], [-2.99, -9.59, 8.92], [-2.99, -6.6, 10.99], [-4.48, -10.92, 10.99], [-2.99, -9.48, 10.99], [-4.48, -8.04, 10.99], [-4.48, -10.82, 13.07], [-2.99, -9.38, 13.07], [-4.48, -7.94, 13.07], [-2.99, -6.5, 13.07], [-2.99, -9.27, 15.14], [-4.48, -7.83, 15.14], [-2.99, -6.39, 15.14], [-4.48, -10.72, 15.14], [-4.48, -7.73, 17.21], [-2.99, -6.29, 17.21], [-4.48, -10.61, 17.21], [-2.99, -9.17, 17.21], [-2.99, -6.18, 19.28], [-4.48, -10.51, 19.28], [-2.99, -9.07, 19.28], [-4.48, -7.62, 19.28], [-4.48, -10.4, 21.36], [-2.99, -8.96, 21.36], [-4.48, -7.52, 21.36], [-2.99, -6.08, 21.36], [-2.98, -8.87, 23.43], [-4.48, -7.42, 23.39], [-2.99, -5.98, 23.42], [-4.48, -10.3, 23.38], [-4.47, -7.32, 25.49], [-2.98, -5.88, 25.52], [-4.48, -10.19, 25.47], [-2.98, -8.75, 25.46], [-5.94, -11.52, 27.61], [-4.47, -10.08, 27.42], [-6.0, -8.65, 27.49], [-4.47, -7.23, 27.47], [-5.97, -9.69, 6.85], [-7.46, -8.25, 6.85], [-5.97, -6.81, 6.85], [-7.46, -11.13, 6.85], [-7.46, -8.15, 8.92], [-5.97, -6.7, 8.92], [-7.46, -11.03, 8.92], [-5.97, -9.59, 8.92], [-5.97, -6.6, 10.99], [-7.46, -10.92, 10.99], [-5.97, -9.48, 10.99], [-7.46, -8.04, 10.99], [-7.46, -10.82, 13.07], [-5.97, -9.38, 13.07], [-7.46, -7.94, 13.07], [-5.97, -6.5, 13.07], [-5.97, -9.27, 15.14], [-7.46, -7.83, 15.14], [-5.97, -6.39, 15.14], [-7.46, -10.72, 15.14], [-7.46, -7.73, 17.21], [-5.97, -6.29, 17.21], [-7.46, -10.61, 17.21], [-5.97, -9.17, 17.21], [-5.97, -6.18, 19.28], [-7.46, -10.51, 19.28], [-5.97, -9.07, 19.28], [-7.46, -7.62, 19.28], [-7.46, -10.4, 21.36], [-5.97, -8.96, 21.36], [-7.46, -7.52, 21.36], [-5.97, -6.08, 21.36], [-5.97, -8.87, 23.41], [-7.46, -7.41, 23.4], [-5.97, -5.99, 23.44], [-7.46, -10.3, 23.4], [-7.47, -7.31, 25.5], [-5.97, -5.87, 25.52], [-7.46, -10.2, 25.5], [-5.98, -8.76, 25.5], [-0.0, -0.01, 27.51], [-7.47, -10.1, 27.51], [-2.98, -8.66, 27.55], [-7.47, -7.22, 27.5], [-4.07, -5.39, 52.34], [-5.68, -7.01, 53.2], [-4.69, -9.38, 51.98], [-3.08, -0.14, 52.56], [-1.49, -1.4, 51.18], [-2.3, -3.96, 51.47], [-7.14, -6.48, 50.9], [-2.51, -8.88, 50.27], [-6.79, -10.91, 50.23], [-5.44, -1.39, 49.72], [-4.06, -3.84, 49.22], [-5.53, -6.17, 48.6], [-4.04, -8.26, 48.3], [-5.52, -10.34, 48.06], [-1.07, -1.14, 47.45], [-2.54, -3.45, 46.83], [-7.03, -5.55, 46.58], [-2.55, -7.64, 46.31], [-7.05, -9.99, 45.71], [-5.54, -0.81, 45.12], [-4.05, -2.89, 44.83], [-5.52, -5.0, 44.59], [-4.06, -7.32, 43.98], [-5.52, -9.64, 43.36], [-1.06, -0.21, 43.11], [-2.55, -2.3, 42.84], [-7.05, -4.65, 42.24], [-2.55, -7.0, 41.65], [-7.04, -9.08, 41.36], [-8.5, -11.19, 41.12], [-4.06, -1.98, 40.51], [-5.52, -4.3, 39.89], [-4.05, -6.4, 39.64], [-5.53, -8.49, 39.37], [-4.06, -10.84, 38.77], [-2.55, -1.66, 38.18], [-1.07, -3.74, 37.89], [-2.53, -5.85, 37.65], [-7.05, -8.17, 37.04], [-8.51, -10.49, 36.42], [-4.05, -1.06, 36.17], [-5.53, -3.15, 35.9], [-4.06, -5.5, 35.3], [-5.52, -7.81, 34.71], [-4.09, -9.92, 34.48], [-2.56, -0.49, 34.2], [-1.04, -2.76, 33.51], [-2.5, -5.11, 33.0], [-6.95, -7.16, 32.64], [-2.57, -9.16, 32.57], [-4.31, -0.09, 31.97], [-5.6, -2.45, 31.09], [-4.41, -4.62, 31.49], [-5.66, -6.56, 30.49], [-3.83, -8.72, 30.12], [-5.21, -11.2, 30.18]], "largest_force_eV_per_A": 0.056}, "notes_on_the_results": {"warnings": ["The slab of CrN carries a field, by which its levels are put 0.14 eV higher at the interface than in its middle. The values are less sure for that.", "Alone, the slab of CrN has states deep in its gap, as a face that isn't fully reconstructed does. Its bare levels, the dipole and the work may therefore be far from a real surface's, and so may the line-up where the crystals hardly bond.", "The joined cell has next to no gap in r²SCAN, so the offsets depend on how the states there are filled."]}, "run_times": ["structure search with the learned potential PET-MAD and D3 (232 atoms): 478 s on 16 vCPUs (AMD EPYC).", "r²SCAN+rVV10 potentials and edges of a bulk crystal in our DFT code, 2 runs (4 to 8 atoms): 5 to 8 s each on 16 vCPUs (AMD EPYC).", "HSE06 band edges of a bulk crystal in our DFT code, 2 runs (4 to 8 atoms): 22 to 26 s each on 16 vCPUs (Intel Xeon).", "r²SCAN+rVV10 relaxation of a slab in our DFT code, 3 runs (232 atoms): 3,069 to 4,042 s each on 60 vCPUs (AMD EPYC, Intel Xeon).", "r²SCAN+rVV10 single point of a slab in our DFT code, 2 runs (232 atoms): 571 to 629 s each on 60 vCPUs (AMD EPYC).", "r²SCAN+rVV10 relaxation of a slab in our DFT code, 3 runs (56 to 176 atoms): 143 to 881 s each on 16 vCPUs (AMD EPYC, Intel Xeon).", "r²SCAN+rVV10 single point of a slab in our DFT code, 3 runs (56 to 176 atoms): 61 to 80 s each on 16 vCPUs (AMD EPYC, Intel Xeon)."]}